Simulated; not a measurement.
{"formula": "LuCm(PO4)2", "space_group": "I-4m2", "property": "magnetic ground state among collinear orders", "method": {"name": "r²SCAN", "program": "dft", "known_error": "On compounds of Ce, Yb and the actinides in our tests, it told rightly whether a magnet has a net moment or is an antiferromagnet in 29 of 41, and gave moments to 30 of 43 that have no magnetic order."}, "notes": ["The moments are spins alone, and a site's is that within a sphere whose radius is about 0.4 of its atom's shortest bond.", "The values with spin–orbit coupling rest on a further run, with no atom moved and the spins started along c. All the others leave it out.", "Nearly all the compounds of Cm from which the hull is built are copies of like elements' compounds, so a missing competing phase is likelier than usual.", "The gap in r²SCAN is typically 20 to 30% too narrow, by our tests.", "With spin–orbit coupling a gap in r²SCAN is usually too narrow, so it needn't be nearer the real one than the gap without."], "caution": "Some of these results are doubtful; see the notes after them.", "values": {"magnetic_order": "ferromagnetic", "kind_of_order_is_decided_in_this_method": false, "net_moment_μB_per_formula_unit": 7.0, "magnetisation_T": 0.56, "site_moments_μB": {"Cm": 6.43}, "with_spin_orbit": {"sizes_of_spin_moments_μB": {"Cm": 6.25}, "net_spin_moment_μB_per_formula_unit": 6.84}, "without_it_on_the_same_k_points": {"sizes_of_spin_moments_μB": {"Cm": 6.43}, "net_spin_moment_μB_per_formula_unit": 7.0}, "list_of_orders": [{"order": "spins opposed in half of the Cm–Cm pairs at 5.78 Å, all at 6.07 Å and all at 6.95 Å", "energy_meV_per_magnetic_atom": -0.2}, {"order": "spins opposed in half of the Cm–Cm pairs at 5.78 Å, all at 6.07 Å and half at 6.95 Å", "energy_meV_per_magnetic_atom": -0.1}, {"order": "spins opposed in half of the Cm–Cm pairs at 5.78 Å, none at 6.07 Å and all at 6.95 Å", "energy_meV_per_magnetic_atom": -0.1}, {"order": "spins opposed in all of the Cm–Cm pairs at 5.78 Å, none at 6.07 Å and none at 6.95 Å", "energy_meV_per_magnetic_atom": -0.1}, {"order": "parallel spins", "energy_meV_per_magnetic_atom": 0}]}, "structure": {"cell": {"a": 6.949, "c": 6.075}, "sites": [["Lu", "2a", 0, 0, 0], ["Cm", "2c", 0, 0.5, 0.25], ["P", "2b", 0, 0, 0.5], ["P", "2d", 0, 0.5, 0.75], ["O", "8i", 0.1706, 0, 0.6615], ["O", "8i", 0.3226, 0, 0.0963]], "relaxed_in": "r²SCAN", "starting_structure": "a guess, made by putting other elements into another crystal's structure, with its cell estimated from like compounds, by learned potentials and a fit to DFT's volumes"}, "ground_state": {"method": "r²SCAN", "program": "dft", "energy_above_hull_meV_per_atom": 24}, "notes_on_the_results": {"notes": ["By their coarse meshes of k-points, the list's energies can be several meV off.", "The lowest orders that were compared lie within 1 meV per magnetic atom of each other, so in this method the crystal would order only below about 10 K, if at all, unless other pairs of spins couple more strongly.", "The magnetic order is undecided, since the lowest states are too close to rank with confidence. One of them has opposed spins and no net moment, and the values are for another.", "No state is clearly lower than this one, of those found from five collinear starts. The list's distances and energies, per Cm, are from rougher runs with fewer k-points, on the structure relaxed from parallel spins. With the full k-points, and relaxed only where that promised a gain, the best other state lies 0.2 meV per Cm lower. That is so slight that parallel spins are shown by convention. The gap depends on the order: in r²SCAN and on the same k-points, another state, with opposed spins and no net moment, has a gap that is 0.10 eV wider."]}}